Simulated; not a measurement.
{"series": "Local modes of B_Ga–N_i in wurtzite GaN, by charge", "what_changes": "the charge", "about": "These values are gathered from the members' own records, and the series may have further members that aren't given here. A pair of members is compared in the methods that have both. The methods disagree on it if two put it in opposite orders, each by more than any stated margin, and it's otherwise too close to tell if one is within that margin. Signs are counted likewise. A percentage is null where the mean size is within the margin. Agreement between methods doesn't show that they're right.", "quantities": [{"quantity": "the harmonic wavenumber of the highest local vibrational mode of the defect's light atoms and their neighbours, in cm⁻¹", "methods_and_checks": ["Plane-wave PAW DFT in VASP, by finite displacements, in cells of 64 to 224 sites. Each method relaxes the defect itself, on one fixed lattice. A mode counts as local only outside the host's phonon bands, so a defect with none may still vibrate faster than one whose mode lies in a gap between them. Another method's value is for the mode that is highest in r²SCAN, though it may not be that method's own highest. It's r²SCAN's value times their ratio, which may be from a smaller cell or fewer k-points. A small v is a vacancy. For modes of heavier atoms, r²SCAN passed a check against 45 measured lines in semiconductors, with none in an oxide. It found no mode for one. Its harmonic values of the rest were 2.0% off on average and 9% at worst, and its changes between defects in one host were 8% off, with the right sign in 269 of the 270 that were over 3%. HSE06 was about 2% off, and PBEsol and RPBE 3 to 4% too low."], "members": [{"member": "-1", "note": "In r²SCAN it lies 67% above the host's phonon bands. The light atom with the largest share is N (56%), which is nearest to B at 1.44 Å and N at 1.48 Å.", "r²SCAN": 1241.0, "HSE06": 1280.0, "PBEsol": 1234.0, "RPBE": 1228.0}, {"member": "0", "note": "In r²SCAN it lies 75% above the host's phonon bands. The light atom with the largest share is N (61%), which is nearest to N at 1.36 Å and B at 1.50 Å.", "r²SCAN": 1295.0, "HSE06": 1359.0, "PBEsol": 1292.0, "RPBE": 1283.0}, {"member": "+1", "note": "In r²SCAN it lies 98% above the host's phonon bands. The light atom with the largest share is N (51%), which is nearest to N at 1.27 Å and B at 1.62 Å.", "r²SCAN": 1467.0, "HSE06": 1541.0, "PBEsol": 1460.0, "RPBE": 1447.0}, {"member": "+2", "note": "In r²SCAN it lies 81% above the host's phonon bands. The light atom with the largest share is N (55%), which is nearest to N at 1.40 Å and N at 1.40 Å.", "r²SCAN": 1341.0, "HSE06": 1375.0, "PBEsol": 1332.0, "RPBE": 1331.0}, {"member": "+3", "note": "In r²SCAN it lies 77% above the host's phonon bands. The light atom with the largest share is N (61%), which is nearest to N at 1.32 Å and N at 1.32 Å.", "r²SCAN": 1317.0, "HSE06": 1371.0, "PBEsol": 1303.0, "RPBE": 1299.0}], "agreement": {"margin": 10.0, "all methods": {"on_each_member's_sign": {"agree": 5, "disagree": 0}, "on_each_pair's_order": {"agree": 9, "disagree": 0, "too_close_to_tell": 1}}, "HSE06 against r²SCAN": {"on_each_member's_sign": {"agree": 5, "disagree": 0}, "on_each_pair's_order": {"agree": 9, "disagree": 0, "too_close_to_tell": 1}, "mean_difference": 53.0, "mean_absolute_difference_as_percent_of_the_mean_size": 4.0, "mean_absolute_difference_in_changes_between_members_as_percent_of_their_mean_size": 21.1}, "PBEsol against r²SCAN": {"on_each_member's_sign": {"agree": 5, "disagree": 0}, "on_each_pair's_order": {"agree": 10, "disagree": 0}, "mean_difference": -8.0, "mean_absolute_difference_as_percent_of_the_mean_size": 0.6, "mean_absolute_difference_in_changes_between_members_as_percent_of_their_mean_size": 4.8}, "RPBE against r²SCAN": {"on_each_member's_sign": {"agree": 5, "disagree": 0}, "on_each_pair's_order": {"agree": 10, "disagree": 0}, "mean_difference": -14.6, "mean_absolute_difference_as_percent_of_the_mean_size": 1.1, "mean_absolute_difference_in_changes_between_members_as_percent_of_their_mean_size": 5.2}}}]}